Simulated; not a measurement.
{"material": "amorphous Ge₂₆As₁₆Ga₁₂Se₃₄Te₁₂", "family": "chalcogenide glasses", "design": {"Ge": 26, "As": 16, "Sb": 0, "Si": 0, "Ga": 12, "chalcogens": {"Se": 74, "Te": 26}}, "nominal_atomic_percent": {"Ge": 26, "As": 16, "Ga": 12, "Se": 34.04, "Te": 11.96}, "method": "One small cell of this glass, which a learned potential quenched from the melt. r²SCAN-D3 in the DFT code relaxed the atoms without spin, in a cell whose volume the potential had set, and HSE06 was run on the result. A gap lies between a cell's highest filled and lowest empty levels at Γ. The gap without tail states leaves about four orbitals per hundred atoms out of each band. The formation energy is from the elements' crystals, with no correction. The quench is many orders of magnitude faster than any real melt's, and the glass has no hydrogen or pores, so a deposited film may be denser or lighter. This composition may crystallise or unmix when it is really melted. In tests r²SCAN-D3 lowered the potential's resting cells by 20 to 75 meV/atom, so the potential's structures are approximate.", "check_against_measurements": "None of these values has been checked against measurements.", "atoms_in_the_cell": {"As": 13, "Ga": 9, "Ge": 21, "Se": 27, "Te": 10}, "shows_crystalline_order": false, "formation_energy_ev_per_atom": -0.133, "r2scan_gap_ev": 0.616, "r2scan_gap_without_tail_states_ev": 1.155, "hse06_gap_ev": 0.919, "hse06_gap_without_tail_states_ev": 1.527, "relaxation": {"converged": true, "steps": 13, "energy_change_ev": -4.034, "largest_force_left_ev_per_angstrom": 0.054}, "structure_from_the_learned_potential": {"cubic_cell_side_angstrom": 13.12, "positions_angstrom": {"As": [[5.472, 5.493, 11.551], [6.893, 11.209, 4.989], [1.119, 3.4, 2.851], [1.275, 2.176, 7.465], [4.844, 3.607, 5.945], [3.026, 5.574, 11.443], [8.466, 6.978, 12.297], [11.357, 3.913, 6.136], [12.084, 7.746, 1.122], [8.153, 1.823, 1.472], [4.95, 5.469, 7.648], [6.397, 7.599, 10.76], [1.287, 6.982, 0.955]], "Ga": [[3.737, 1.942, 7.472], [5.481, 6.281, 0.766], [2.945, 6.68, 6.845], [0.25, 12.277, 12.528], [7.304, 11.829, 11.545], [10.375, 1.349, 11.833], [13.025, 8.996, 10.464], [4.266, 8.72, 3.195], [10.99, 11.458, 9.95]], "Ge": [[4.093, 12.439, 12.88], [10.945, 6.538, 12.323], [12.267, 10.071, 2.538], [3.365, 4.399, 9.319], [6.637, 0.022, 6.586], [1.403, 11.597, 7.839], [8.56, 0.051, 8.338], [8.243, 4.501, 11.684], [2.932, 3.594, 12.93], [6.56, 8.946, 6.105], [0.948, 1.141, 5.301], [9.232, 11.76, 4.191], [11.179, 8.456, 5.739], [2.379, 8.956, 13.082], [0.667, 4.408, 6.564], [11.12, 4.388, 9.528], [5.735, 12.064, 1.596], [2.064, 7.55, 3.249], [7.089, 6.475, 8.665], [9.42, 12.844, 1.884], [3.267, 1.394, 11.728]], "Se": [[1.064, 6.025, 8.266], [4.628, 11.124, 3.602], [1.289, 0.426, 10.771], [4.733, 8.657, 0.715], [5.847, 7.413, 4.434], [11.127, 0.719, 9.66], [11.61, 7.01, 10.119], [11.531, 0.444, 0.653], [2.045, 11.28, 0.796], [2.16, 5.588, 4.808], [7.792, 6.495, 1.404], [6.152, 1.097, 2.536], [8.519, 4.526, 9.215], [8.602, 10.973, 9.608], [0.693, 3.123, 0.498], [2.571, 1.59, 3.613], [10.803, 3.924, 12.022], [11.792, 10.443, 12.03], [8.399, 7.854, 7.195], [4.657, 2.242, 9.819], [10.027, 9.475, 3.703], [4.354, 12.816, 7.07], [2.262, 8.965, 10.716], [5.018, 11.269, 11.056], [12.399, 10.175, 8.393], [0.366, 8.872, 4.357], [0.695, 11.957, 5.49]], "Te": [[2.75, 9.285, 6.568], [7.693, 1.354, 11.924], [11.606, 5.517, 2.435], [10.249, 5.951, 4.779], [4.979, 9.376, 8.154], [4.161, 4.425, 1.974], [8.052, 10.801, 0.754], [11.926, 2.239, 4.123], [7.201, 2.546, 5.991], [10.337, 12.707, 6.334]]}}, "structure_relaxed_by_dft": {"cubic_cell_side_angstrom": 13.12, "positions_angstrom": {"As": [[5.479, 5.399, 11.414], [6.963, 11.481, 4.536], [1.411, 3.48, 2.726], [1.275, 2.435, 7.457], [4.861, 3.647, 6.07], [3.01, 5.478, 11.407], [8.38, 6.723, 12.203], [11.422, 3.966, 5.962], [12.05, 8.183, 1.396], [8.178, 1.43, 1.617], [4.62, 5.2, 8.024], [6.488, 7.566, 10.765], [1.097, 7.127, 1.03]], "Ga": [[3.706, 1.908, 7.356], [5.365, 6.133, 0.603], [2.935, 6.699, 7.06], [0.288, 12.281, 12.405], [7.632, 11.503, 11.783], [10.508, 1.371, 11.848], [13.013, 8.975, 10.284], [4.23, 8.763, 3.212], [10.948, 11.487, 9.802]], "Ge": [[4.372, 12.427, 13.06], [10.848, 6.738, 12.531], [12.547, 10.149, 3.092], [2.768, 4.08, 9.339], [6.503, 12.996, 6.517], [1.438, 11.62, 7.756], [8.104, 0.142, 8.458], [8.285, 4.254, 11.463], [2.967, 3.454, 12.811], [6.784, 9.345, 5.781], [0.927, 1.238, 5.268], [9.384, 11.848, 4.462], [10.917, 8.255, 6.185], [2.356, 8.942, 13.034], [0.658, 4.604, 6.425], [11.195, 4.66, 9.585], [5.731, 11.551, 2.092], [2.07, 7.522, 3.345], [6.974, 6.609, 8.398], [9.584, 12.513, 1.912], [3.326, 1.21, 11.681]], "Se": [[0.765, 6.247, 8.101], [3.827, 11.058, 3.603], [1.148, 0.691, 10.805], [4.636, 8.558, 0.698], [5.984, 7.591, 4.386], [11.267, 0.705, 9.704], [11.21, 7.292, 10.124], [11.645, 0.414, 0.732], [2.066, 11.283, 0.634], [2.391, 5.526, 4.854], [7.598, 6.641, 1.332], [6.12, 0.899, 2.592], [8.753, 4.633, 9.036], [8.619, 10.886, 9.621], [0.704, 3.15, 0.465], [2.408, 1.372, 3.374], [10.834, 3.783, 12.023], [11.879, 10.483, 11.865], [8.659, 8.631, 7.098], [4.499, 2.159, 9.755], [10.285, 9.579, 4.101], [4.106, 12.876, 6.517], [2.247, 8.885, 10.643], [5.32, 11.251, 11.187], [12.4, 10.2, 8.265], [0.432, 8.584, 4.676], [0.431, 12.069, 5.538]], "Te": [[2.948, 9.303, 6.633], [7.86, 1.044, 12.096], [11.536, 5.74, 2.329], [10.088, 5.875, 4.687], [5.344, 9.536, 7.985], [4.252, 4.135, 1.916], [8.726, 10.377, 0.756], [11.992, 2.412, 3.902], [7.201, 2.447, 6.126], [10.112, 0.073, 6.572]]}}, "run_times": ["a learned potential's quench at 0.5 K/ps in LAMMPS, 4 melts to a run, 4 runs (400 to 401 atoms): 5,470 to 8,622 s each on 4 vCPUs (AMD EPYC).", "a learned potential's quench of 6 small cells in LAMMPS (80 atoms): 282 s on 4 vCPUs (AMD EPYC).", "r²SCAN-D3 relaxation, 6 runs (78 to 80 atoms): 81 to 247 s each on 16 vCPUs (AMD EPYC, Intel Xeon).", "r²SCAN-D3 single point, 6 runs (78 to 80 atoms): 9 to 32 s each on 16 vCPUs (AMD EPYC, Intel Xeon).", "HSE06 single point, 6 runs (78 to 80 atoms): 25 to 83 s each on 16 vCPUs (AMD EPYC)."]}